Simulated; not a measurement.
{"material": "amorphous La₆₀Si₃₅Y₅ oxide", "family": "silicate, aluminate and oxynitride glasses", "design": {"Al": 0, "Mg": 0, "Sr": 0, "La": 60, "Y": 5, "Sc": 0, "Ta": 0, "Ti": 0, "nitrogen": 0}, "nominal_atomic_percent": {"La": 22.43, "Si": 13.08, "Y": 1.87, "O": 62.62}, "method": "One small cell of this glass, which a learned potential quenched from the melt. r²SCAN in the DFT code relaxed the atoms without spin, in a cell whose volume the potential had set, and HSE06 was run on the result. A gap lies between a cell's highest filled and lowest empty levels at Γ, so tail and defect states count. The formation energy is from the elements' crystals and O₂ and N₂ molecules, with no correction. The quench is many orders of magnitude faster than any real melt's, and the glass has no hydrogen or pores, so a deposited film may be denser or lighter. This composition may crystallise or unmix when it is really melted.", "check_against_measurements": "None of these values has been checked against measurements.", "atoms_in_the_cell": {"La": 18, "O": 50, "Si": 10, "Y": 2}, "shows_crystalline_order": false, "formation_energy_ev_per_atom": -3.477, "r2scan_gap_ev": 4.485, "hse06_gap_ev": 5.586, "relaxation": {"converged": true, "steps": 8, "energy_change_ev": -0.115, "largest_force_left_ev_per_angstrom": 0.014}, "structure_from_the_learned_potential": {"cubic_cell_side_angstrom": 10.662, "positions_angstrom": {"La": [[8.878, 9.975, 6.263], [7.429, 8.996, 2.758], [5.509, 0.983, 8.237], [3.679, 8.487, 2.932], [9.225, 2.777, 1.584], [3.238, 6.703, 10.425], [7.394, 5.36, 3.509], [8.989, 3.171, 8.217], [0.325, 9.906, 2.736], [2.084, 4.758, 6.955], [3.558, 0.877, 5.097], [9.022, 6.671, 10.254], [0.492, 5.973, 2.653], [5.672, 5.285, 7.308], [1.611, 1.13, 8.313], [8.513, 10.478, 9.976], [5.847, 1.451, 1.701], [10.57, 2.822, 4.864]], "O": [[3.758, 2.911, 8.394], [7.072, 4.142, 1.287], [1.699, 2.157, 6.205], [10.265, 8.919, 10.587], [9.642, 4.165, 10.316], [2.559, 0.053, 3.124], [7.341, 5.062, 9.285], [10.037, 7.129, 5.431], [5.769, 10.477, 10.49], [4.235, 9.078, 5.208], [9.151, 6.951, 7.917], [3.985, 4.698, 5.312], [3.551, 6.064, 8.211], [0.628, 9.503, 5.967], [4.889, 8.333, 9.151], [7.395, 10.47, 8.028], [7.038, 2.49, 9.929], [8.539, 1.744, 5.772], [1.864, 7.154, 6.388], [8.835, 6.89, 2.178], [1.998, 8.731, 9.222], [9.941, 1.044, 8.464], [9.551, 4.322, 3.272], [7.792, 5.76, 5.867], [7.005, 9.11, 5.231], [0.206, 1.595, 2.92], [2.584, 4.372, 10.343], [5.467, 10.297, 2.817], [5.425, 7.408, 6.602], [0.725, 5.901, 0.067], [3.521, 0.032, 7.4], [5.084, 4.379, 10.193], [8.108, 0.667, 1.483], [1.539, 4.571, 4.439], [6.937, 3.061, 4.099], [4.939, 8.049, 0.998], [0.823, 3.386, 1.075], [7.302, 8.411, 10.567], [1.265, 7.949, 3.89], [3.118, 5.721, 2.782], [6.805, 3.185, 6.958], [1.853, 8.376, 1.163], [0.844, 3.53, 8.835], [3.887, 2.102, 0.275], [9.173, 9.803, 3.914], [3.387, 2.995, 3.282], [1.358, 0.178, 0.227], [10.097, 4.73, 6.655], [5.781, 1.241, 5.722], [5.798, 7.362, 3.863]], "Si": [[6.696, 4.042, 10.368], [0.745, 4.269, 10.338], [0.815, 7.972, 5.478], [1.22, 9.223, 10.548], [6.993, 2.323, 5.549], [5.706, 8.833, 10.435], [5.675, 8.239, 5.264], [9.236, 6.146, 6.52], [3.792, 3.386, 9.939], [3.134, 4.519, 3.912]], "Y": [[2.18, 1.82, 1.782], [3.481, 8.371, 7.436]]}}, "structure_relaxed_by_dft": {"cubic_cell_side_angstrom": 10.662, "positions_angstrom": {"La": [[8.847, 10.027, 6.252], [7.41, 9.038, 2.779], [5.512, 1.006, 8.249], [3.65, 8.451, 2.938], [9.242, 2.761, 1.544], [3.256, 6.701, 10.439], [7.397, 5.377, 3.464], [9.01, 3.191, 8.195], [0.294, 9.9, 2.749], [2.075, 4.752, 6.941], [3.575, 0.866, 5.093], [9.029, 6.681, 10.242], [0.483, 5.983, 2.666], [5.681, 5.293, 7.309], [1.612, 1.128, 8.337], [8.495, 10.498, 10.0], [5.837, 1.465, 1.725], [10.56, 2.802, 4.843]], "O": [[3.79, 2.977, 8.361], [7.138, 4.212, 1.264], [1.688, 2.13, 6.221], [10.255, 8.891, 10.585], [9.659, 4.205, 10.298], [2.529, 0.022, 3.139], [7.311, 5.068, 9.266], [10.032, 7.119, 5.406], [5.794, 10.47, 10.499], [4.214, 9.067, 5.213], [9.174, 6.856, 7.902], [3.989, 4.68, 5.303], [3.541, 6.079, 8.218], [0.583, 9.483, 6.009], [4.886, 8.307, 9.184], [7.394, 10.495, 8.044], [7.099, 2.494, 9.957], [8.536, 1.775, 5.788], [1.861, 7.15, 6.382], [8.861, 6.918, 2.221], [1.997, 8.747, 9.231], [9.952, 1.065, 8.474], [9.544, 4.311, 3.25], [7.791, 5.76, 5.822], [6.986, 9.125, 5.233], [0.21, 1.595, 2.895], [2.594, 4.382, 10.34], [5.412, 10.37, 2.854], [5.432, 7.42, 6.624], [0.749, 5.91, 0.07], [3.521, 0.029, 7.413], [5.1, 4.333, 10.249], [8.062, 0.634, 1.538], [1.552, 4.534, 4.394], [6.9, 3.058, 4.101], [4.98, 8.073, 1.04], [0.834, 3.348, 1.029], [7.321, 8.404, 10.574], [1.26, 7.96, 3.907], [3.164, 5.706, 2.774], [6.793, 3.209, 6.953], [1.847, 8.338, 1.173], [0.853, 3.553, 8.814], [3.828, 2.063, 0.191], [9.149, 9.888, 3.94], [3.423, 2.964, 3.271], [1.328, 0.146, 0.26], [10.107, 4.702, 6.567], [5.798, 1.232, 5.75], [5.778, 7.372, 3.874]], "Si": [[6.722, 4.043, 10.369], [0.764, 4.28, 10.324], [0.801, 7.97, 5.491], [1.211, 9.194, 10.566], [6.984, 2.334, 5.554], [5.727, 8.827, 10.45], [5.659, 8.241, 5.271], [9.242, 6.119, 6.472], [3.79, 3.393, 9.922], [3.155, 4.497, 3.893]], "Y": [[2.187, 1.786, 1.773], [3.466, 8.369, 7.44]]}}, "run_times": ["a learned potential's quench at 7 K/ps in LAMMPS, 4 melts to a run, 4 runs (396 to 401 atoms): 2,825 to 4,601 s each on 4 vCPUs (AMD EPYC).", "a learned potential's quench of 6 small cells in LAMMPS (80 atoms): 291 s on 4 vCPUs (AMD EPYC).", "r²SCAN relaxation, 6 runs (78 to 83 atoms): 31 to 263 s each on 16 vCPUs (AMD EPYC, Intel Xeon).", "r²SCAN single point, 6 runs (78 to 83 atoms): 7 to 16 s each on 16 vCPUs (AMD EPYC).", "HSE06 single point, 6 runs (78 to 83 atoms): 13 to 52 s each on 16 vCPUs (AMD EPYC, Intel Xeon)."]}